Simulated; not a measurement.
{"formula": "LaPd4Cu", "space_group": "Cmmm", "property": "plasma frequency and Fermi velocity", "method": {"name": "r²SCAN", "program": "The DFT code and BoltzTraP2 26.3.1", "known_error": "In our tests on 28 metals, its plasma frequencies missed the measured ones by 13% in the median and were mostly too high, most of all in the magnets Fe and FeSn, at 1.7 and 2.6 times the measured."}, "notes": ["BoltzTraP2 interpolated the bands from 2248 irreducible k-points. The sums over the Fermi surface are at 300 K, without spin–orbit coupling. The plasma frequency is Drude's, unscreened. All electrons are taken to have one mean free path λ, which isn't calculated. Correlations that make electrons heavier are left out."], "caution": "The crystal's structure or ground state is in some doubt; see the notes after the results.", "values": {"plasma_frequency_eV": 3.71, "rms_fermi_velocity_1e5_m_per_s": 4.58, "resistivity_times_mean_free_path_1e-16_ohm_m2": 18.9, "lowest_plasma_frequency_eV": 3.23, "highest_plasma_frequency_eV": 4.04, "resistivity_times_mean_free_path_along_best_axis_1e-16_ohm_m2": 16.2, "resistivity_times_mean_free_path_along_worst_axis_1e-16_ohm_m2": 21.7}, "structure": {"cell": {"a": 5.47, "b": 8.789, "c": 4.437}, "sites": [["La", "2a", 0, 0, 0], ["Pd", "4f", 0.25, 0.25, 0.5], ["Pd", "4i", 0, 0.3395, 0], ["Cu", "2c", 0.5, 0, 0.5]], "relaxed_in": "r²SCAN", "starting_structure": "a guess, made by putting other elements into another crystal's structure, and relaxing or resizing it with learned potentials"}, "ground_state": {"method": "r²SCAN", "program": "dft", "energy_above_hull_meV_per_atom": 0, "magnetic_order": "none"}, "notes_on_the_results": {"notes": ["The plasma frequency is 4.04 eV along c, 3.82 along b and 3.23 along a, with a root mean square of 3.71. On their own k-mesh, these sums have 0.45 states per eV and atom at the Fermi level.", "The resistivity times λ is 16.2 × 10⁻¹⁶ Ω m² along c, 19.8 along b and 21.7 along a, with a harmonic mean of 18.9.", "The remaining notes are on the crystal's structure and ground state.", "Learned potentials relaxed some other structures of this formula and put them higher, and DFT didn't calculate them, so one may still be lower."]}, "run_times": {"this_property": ["r²SCAN single point with band energies (6 atoms, 504 k-points, bands at 120 k-points): 22 s on 4 vCPUs (AMD EPYC).", "r²SCAN single point with band energies, 7 runs (6 atoms, 504 k-points): from 10 s (bands at 320 k-points) to 43 s (bands at 1,124 k-points) on 16 vCPUs (AMD EPYC), summing to 2.0 min.", "BoltzTraP2, band interpolation and Boltzmann transport, 4 runs (6 atoms): from 8 s (5 bands, 120 irreducible k-points) to 39 s (6 bands, 2,248 irreducible k-points) on 4 vCPUs (AMD EPYC), summing to 66 s.", "Together these used 38 vCPU-minutes."]}}